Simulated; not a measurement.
{"formula": "Hf3Nb3Ru10B4", "space_group": "Amm2", "property": "plasma frequency and Fermi velocity", "method": {"name": "r²SCAN", "program": "The DFT code and BoltzTraP2 26.3.1", "known_error": "In our tests on 28 metals, its plasma frequencies missed the measured ones by 13% in the median and were mostly too high, most of all in the magnets Fe and FeSn, at 1.7 and 2.6 times the measured."}, "notes": ["BoltzTraP2 interpolated the bands from 2281 irreducible k-points. The sums over the Fermi surface are at 300 K, without spin–orbit coupling. The plasma frequency is Drude's, unscreened. All electrons are taken to have one mean free path λ, which isn't calculated. Correlations that make electrons heavier are left out."], "structure": {"cell": {"a": 3.071, "b": 13.295, "c": 13.295}, "sites": [["Hf", "2a", 0, 0, 0], ["Hf", "4d", 0, 0.1758, 0.3238], ["Nb", "2a", 0, 0, 0.6479], ["Nb", "4d", 0, 0.2494, 0.0739], ["Ru", "2b", 0.5, 0, 0.3254], ["Ru", "2b", 0.5, 0, 0.8208], ["Ru", "4e", 0.5, 0.1045, 0.5033], ["Ru", "4e", 0.5, 0.1059, 0.1485], ["Ru", "4e", 0.5, 0.1744, 0.7172], ["Ru", "4e", 0.5, 0.176, 0.9294], ["B", "2a", 0, 0, 0.2035], ["B", "2a", 0, 0, 0.4463], ["B", "4d", 0, 0.1215, 0.8238]], "relaxed_in": "r²SCAN", "starting_structure": "a guess, made by putting other elements into another crystal's structure, and relaxing or resizing it with learned potentials"}, "values": {"plasma_frequency_eV": 2.22, "rms_fermi_velocity_1e5_m_per_s": 3.48, "resistivity_times_mean_free_path_1e-16_ohm_m2": 36.2, "lowest_plasma_frequency_eV": 1.86, "highest_plasma_frequency_eV": 2.78, "resistivity_times_mean_free_path_along_best_axis_1e-16_ohm_m2": 22.1, "resistivity_times_mean_free_path_along_worst_axis_1e-16_ohm_m2": 53.3}, "ground_state": {"method": "r²SCAN", "program": "dft", "energy_above_hull_meV_per_atom": 0, "magnetic_order": "none"}, "notes_on_the_results": {"notes": ["The plasma frequency is 2.78 eV along a, 1.92 along c and 1.86 along b, with a root mean square of 2.22. On their own k-mesh, these sums have 0.21 states per eV and atom at the Fermi level.", "The resistivity times λ is 22.1 × 10⁻¹⁶ Ω m² along a, 52.9 along c and 53.3 along b, with a harmonic mean of 36.2."]}, "run_times": {"this_property": ["r²SCAN single point with band energies, 12 runs (20 atoms, 162 k-points): from 39 s (bands at 60 k-points) to 4.3 min (bands at 428 k-points) on 16 vCPUs, summing to 17 min.", "BoltzTraP2, band interpolation and Boltzmann transport, 5 runs (20 atoms): from 3 s (9 bands, 60 irreducible k-points) to 30 s (10 bands, 2,281 irreducible k-points) on 4 vCPUs (AMD EPYC), summing to 44 s.", "Together these used 4.7 vCPU-hours."]}}